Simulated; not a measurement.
{"material": "P-3m1 Ge₂Sb₂Te₅(0001) on R-3m GeSb₂Te₄(0001)", "family": "junctions of semiconductors and insulators", "design": {"substrate": "GeSb2Te4", "film": "Ge2Sb2Te5", "fit": 1}, "method": "One abrupt interface between two stoichiometric slabs in vacuum, at 0 K, with the film strained to the substrate. Indices are on the axes of each space group's standard setting. Each crystal was relaxed beforehand in r²SCAN+rVV10 in VASP. The learned potential PET-MAD ranked its faces and endings, and with D3 chose the arrangement, and but for magnetic metals and some other magnets set the film's thinning and inner displacements and each slab's far face, which DFT holds as they are. r²SCAN+rVV10 in our DFT code (PAW, 480 eV, dipole correction) relaxed up to 6 Å on each side of the interface, and the same atoms of each slab alone, for up to three pairs of endings. The values are those of the pair with the highest work of separation less the cost of its two cuts, which is the potential's less what the bare slabs gain in DFT. Band edges are those of the unstrained bulk crystals in HSE06, plus any spin–orbit shift, lined up by the atoms' potentials in each slab's middle, and followed to the interface along any field there. The spin–orbit shifts of GeSb₂Te₄ and Ge₂Sb₂Te₅ are HSE06's own, on that build. They're how far the whole zone's edges move, against the mean potential, when the coupling is turned on.", "check_against_measurements": {"summary": "The valence offsets were compared with published measurements on 103 pairs, whatever face was measured, and the conduction offsets on 40, many of them derived from measured gaps. They were 0.91 and 0.93 eV off (root mean square). Half of the valence offsets were within 0.38 eV, but 19 missed by over 1 eV, and the worst by 3.9 eV. Sorted afterwards, those with a face that is said to be made neutral by a partly filled plane, or with a warning of a field, did no better than predicting no change, and those with a gap of over 6 eV were about 1.2 eV off. The work and the dipole are unchecked. About a fifth of the library was added after this comparison: most of its magnets, ordered alloys and semimetals, every crystal of over 24 atoms, and those with Pr, Nd or a noble gas.", "properties": {"valence offset": {"bar": "missed, with a mean error in a change of 0.92 eV, against a bar of 0.35 and 1.76 for predicting no change", "least_change_taken_as_resolved": "0.95 eV"}, "conduction offset": {"bar": "missed, with a mean error in a change of 0.70 eV, against a bar of 0.35 and 1.42 for predicting no change", "least_change_taken_as_resolved": "0.95 eV"}}}, "known_limit": "Our DFT code often warns that a k-mesh, which is shifted off Γ, lacks the crystal's symmetry. For 107 bulk crystals with that warning, the HSE06 gaps were within 0.1 eV of VASP's. Its effect on the slabs is untested.", "warnings": ["GeSb₂Te₄ is a small ordered cell, which stands for a crystal whose mixed atoms are usually disordered. Its gap and band edges may differ from a random one's by a few tenths of an eV.", "Ge₂Sb₂Te₅ is a small ordered cell, which stands for a crystal whose mixed atoms are usually disordered. Its gap and band edges may differ from a random one's by a few tenths of an eV.", "Nothing tests how far the two crystals would react in time, or whether this interface could be grown. Other faces, endings or oxygen contents can give very different values."], "caution": "Some of these results are doubtful; see the notes after them.", "substrate": {"formula": "GeSb2Te4", "space_group": "R-3m", "lattice_lengths_A": [4.26, 4.26, 41.25], "face": "(0001)", "cells_in_the_ending": 1, "outer_planes_before_relaxing": "Te, Sb at 1.7 Å", "on_the_relaxed_bare_face": "each element's outermost atom lies at a depth of 0.0 Å for Te, 1.7 Å for Sb and 5.4 Å for Ge", "hse06_gap_eV": 0.12, "r2scan_rvv10_gap_without_spin_orbit_coupling_eV": 0.31, "spin_orbit_coupling_included": true, "bare_ionisation_energy_eV": 4.6, "bare_electron_affinity_eV": 4.48}, "film": {"formula": "Ge2Sb2Te5", "space_group": "P-3m1", "lattice_lengths_A": [4.243, 4.243, 17.33], "face": "(0001)", "cells_in_the_ending": 1, "outer_planes_before_relaxing": "Te, Sb at 1.7 Å", "on_the_relaxed_bare_face": "each element's outermost atom lies at a depth of 0.0 Å for Te, 1.7 Å for Sb and 5.4 Å for Ge", "note": "The lattice lengths are the unstrained crystal's, and the bare levels the strained film's.", "hse06_gap_eV": 0.3, "r2scan_rvv10_gap_without_spin_orbit_coupling_eV": 0.37, "spin_orbit_coupling_included": true, "bare_ionisation_energy_eV": 4.68, "bare_electron_affinity_eV": 4.37}, "fit": "1 cell of Ge₂Sb₂Te₅(0001) on 1 of GeSb₂Te₄(0001), with [1-210] along [1-210], in 15.7 Å² and 32 atoms; the film is strained by +0.4% and +0.4% in the plane and −0.2% along its normal", "values": {"valence_offset_eV": -0.09, "conduction_offset_eV": 0.09, "work_of_separation_J_per_m2": 0.34, "shortest_distance_across_A": 3.89, "interface_dipole_eV": -0.01, "alignment": "between types I and II, as the two valence edges are nearly level"}, "standard_errors": {}, "definitions": {"valence_offset_eV": "The film's valence edge less the substrate's.", "conduction_offset_eV": "The film's conduction edge less the substrate's.", "work_of_separation_J_per_m2": "The energy to part the interface into two relaxed slabs, with the film still strained.", "shortest_distance_across_A": "The shortest distance between an atom of the substrate and one of the film.", "interface_dipole_eV": "How far joining raises the film's levels against the substrate's, from where a common vacuum level puts them."}, "search": ["the learned potential PET-MAD, with D3's dispersion, relaxed 32 placings, and has a work of separation of 0.33 J/m² for this one", "GeSb₂Te₄ ends, before relaxing and in one cell of its face, in Te, Sb at 1.7 Å", "Ge₂Sb₂Te₅ ends, before relaxing and in one cell of its face, in Te, Sb at 1.7 Å"], "other_endings": [], "bonding": "shortest distance across 3.89 Å (Te–Te, the film's atom first); contacts within 1.17 times their covalent radii and 0.7 Å of both atoms' shortest: none", "structure": {"cell_A": [[4.26, 0.0, 0.0], [-2.13, 3.689, 0.0], [0.0, 0.0, 76.8]], "symbols": "Te Sb Te Ge Te Sb Te Te Sb Te Ge Te Sb Te Te Sb Te Ge Te Ge Te Sb Te Te Sb Te Ge Te Ge Te Sb Te", "substrate_atoms": 14, "positions_from_the_learned_potential_A": [[0.0, 2.46, 8.89], [2.14, 1.23, 10.59], [0.0, 0.0, 12.6], [-0.0, 2.46, 14.26], [2.13, 1.23, 15.94], [2.13, 3.69, 17.95], [-0.0, 2.46, 19.65], [2.13, 1.23, 22.61], [0.0, 0.0, 24.31], [0.0, 2.46, 26.32], [2.13, 1.23, 28.01], [0.0, 0.0, 29.67], [0.0, 2.46, 31.68], [2.13, 1.23, 33.37], [2.12, 1.22, 67.91], [-0.01, 2.45, 66.21], [2.12, 3.67, 64.2], [2.12, 1.21, 62.55], [-0.01, 2.44, 60.83], [2.12, 3.67, 59.12], [2.12, 1.21, 57.46], [-0.01, 2.44, 55.44], [2.12, 3.67, 53.74], [2.12, 1.21, 50.63], [-0.01, 2.44, 48.94], [2.12, 3.67, 46.91], [2.12, 1.21, 45.26], [-0.01, 2.44, 43.54], [2.12, 3.67, 41.82], [2.12, 1.22, 40.17], [-0.01, 2.45, 38.16], [2.12, 3.68, 36.46]], "relaxed_positions_A": [[0.0, 2.46, 8.89], [2.14, 1.23, 10.59], [0.0, 0.0, 12.6], [0.0, 2.46, 14.26], [2.13, 1.23, 15.94], [2.13, 3.69, 17.95], [0.0, 2.46, 19.65], [2.13, 1.23, 22.61], [0.0, 0.0, 24.31], [0.0, 2.46, 26.32], [2.13, 1.23, 28.01], [0.01, -0.01, 29.69], [-0.01, 2.47, 31.69], [2.14, 1.22, 33.4], [2.13, 1.21, 67.91], [0.0, 2.45, 66.21], [2.13, 3.67, 64.2], [2.13, 1.21, 62.55], [0.0, 2.44, 60.83], [2.13, 3.67, 59.12], [2.13, 1.21, 57.46], [0.0, 2.44, 55.44], [2.13, 3.67, 53.74], [2.13, 1.21, 50.63], [0.0, 2.44, 48.93], [2.13, 3.67, 46.91], [2.13, 1.21, 45.25], [0.0, 2.44, 43.54], [2.13, 3.67, 41.82], [2.11, 1.22, 40.15], [0.01, 2.44, 38.14], [2.11, 3.68, 36.43]], "largest_force_eV_per_A": 0.014}, "notes_on_the_results": {"warnings": ["Spin–orbit coupling may close or invert GeSb₂Te₄'s gap, so its edges may be out by a few tenths of an eV.", "Spin–orbit coupling may close or invert Ge₂Sb₂Te₅'s gap, so its edges may be out by a few tenths of an eV.", "The comparison with measurements had no search of the whole zone, and took every spin–orbit shift from r²SCAN, so it doesn't test how the edges of GeSb₂Te₄ and Ge₂Sb₂Te₅ are found here."]}, "run_times": ["structure search with the learned potential PET-MAD and D3 (32 atoms): 71 s on 16 vCPUs (Intel Xeon).", "r²SCAN+rVV10 potentials and edges of a bulk crystal in our DFT code, 2 runs (7 to 9 atoms): 9 to 18 s each on 16 vCPUs (AMD EPYC, Intel Xeon).", "HSE06 band edges of a bulk crystal in our DFT code, 2 runs (7 to 9 atoms): 17 to 31 s each on 16 vCPUs (AMD EPYC).", "r²SCAN+rVV10 relaxation of a slab in our DFT code, 3 runs (14 to 32 atoms): 23 to 43 s each on 16 vCPUs (AMD EPYC).", "r²SCAN+rVV10 single point of a slab in our DFT code, 3 runs (14 to 32 atoms): 10 to 34 s each on 16 vCPUs (AMD EPYC).", "HSE06 band edges of GeSb₂Te₄, at listed points and over the zone, in our DFT code (7 atoms): 35 s on 16 vCPUs (Intel Xeon).", "HSE06 band edges of GeSb₂Te₄ over the zone, without and with spin–orbit coupling, each started from r²SCAN, in our DFT code (7 atoms): 131 s on 16 vCPUs (Intel Xeon).", "HSE06 band edges of Ge₂Sb₂Te₅, at listed points and over the zone, in our DFT code (9 atoms): 21 s on 16 vCPUs (Intel Xeon).", "HSE06 band edges of Ge₂Sb₂Te₅ over the zone, without and with spin–orbit coupling, each started from r²SCAN, in our DFT code (9 atoms): 351 s on 16 vCPUs (Intel Xeon)."]}